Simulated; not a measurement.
{"material": "C2/c Pd₅B₂(100) on P-4m2 Ga₂AsP(100) [zincblende (110)]", "family": "metals on semiconductors and insulators", "design": {"substrate": "Ga2AsP", "film": "Pd5B2", "fit": 1}, "method": "One abrupt interface between two stoichiometric slabs in vacuum, at 0 K, with the film strained to the substrate. Indices are on the axes of each space group's standard setting. Each crystal was relaxed beforehand in r²SCAN+rVV10 in VASP. The learned potential PET-MAD ranked its faces and endings, and with D3 chose the arrangement, and but for magnetic metals and some other magnets set the film's thinning and inner displacements and each slab's far face, which DFT holds as they are. r²SCAN+rVV10 in our DFT code (PAW, 480 eV, dipole correction) relaxed up to 6 Å on each side of the interface, and the same atoms of each slab alone, for up to three pairs of endings. The values are those of the pair with the highest work of separation less the cost of its two cuts, which is the potential's less what the bare slabs gain in DFT. Band edges are those of the unstrained bulk crystals in HSE06, plus any spin–orbit shift from r²SCAN in VASP, lined up by the atoms' potentials in each slab's middle, and followed to the interface along any field there.", "check_against_measurements": {"summary": "The barriers were compared with published measurements on 249 pairs, whatever face was measured and with a pair's two barriers related by its measured gap, and were 0.45 eV off for electrons and 0.53 for holes (root mean square), with the largest misses on wide gaps. Their differences between two substrates under one metal beat predicting none, though for electrons only narrowly without the gaps of over 5 eV, but those between two metals on one substrate didn't: they were 0.44 eV off against 0.38, though 70% of those measured at 0.2 eV or more had the right sign. The works were compared with those of 62 pairs, mostly from liquid drops on ceramics or glass and then raised by 28% (the median by which the solid metals' calculated surface energies exceed their liquids' measured surface tensions), and were 0.76 J/m² too high on average, most of all on nitrides, SiC and diamond, and their differences were worse than predicting none (1.04 against 0.54 J/m²). The dipole is unchecked. Where two metals' barriers were calculated to differ by 0.65 eV or more, the measured difference was typically a third of that, so a ranking of metals is the calculation's, and may not hold in real contacts. The 25 electron barriers that were calculated at 0.6 eV or less, with 1.5 eV or more for holes, were 0.5 eV too low on average. About a fifth of the library was added after this comparison: most of its magnets, ordered alloys and semimetals, every crystal of over 24 atoms, and those with Pr, Nd or a noble gas. Eleven electron barriers with those metals, seven of them Cr's, were then 0.77 eV off, or 0.43 without Cr on BN, which was 2.2 eV too low. Three more were stopped unfinished.", "properties": {"electron barrier": {"bar": "missed, with an error in a change of substrate of 0.63 eV, against a bar of 0.40 and 1.31 for predicting no change", "least_change_taken_as_resolved": "0.65 eV"}, "hole barrier": {"bar": "missed, with an error in a change of substrate of 0.80 eV, against a bar of 0.40 and 1.71 for predicting no change", "least_change_taken_as_resolved": "0.8 eV"}}, "failed": {"a barrier's change between two metals on one substrate": "an error of 0.44 eV, against a bar of 0.40 and 0.38 for predicting no change", "work of separation": "an error in a change of 1.04 J/m², against a bar of 0.45 and 0.54 for predicting no change"}}, "known_limit": "Against measurements of liquid metals on crystals with a gap, this method's works of separation did worse than predicting no change. They are those of ideal, clean faces, and can be many times the measured ones, above all on diamond, SiC and nitrides.", "warnings": ["Under this face, Ga₂AsP's ordered cell has planes with unlike shares of As and P, where a random alloy's are alike. So its bare levels and the values belong to this ordering and ending, and needn't be the alloy's.", "Ga₂AsP is a small ordered cell, which stands for a crystal whose mixed atoms are usually disordered. Its gap and band edges may differ from a random one's by a few tenths of an eV.", "Nothing tests how far the two crystals would react in time, or whether this interface could be grown. Other faces, endings or oxygen contents can give very different values."], "substrate": {"formula": "Ga2AsP", "space_group": "P-4m2", "lattice_lengths_A": [3.912, 3.912, 5.561], "face": "(100)", "cells_in_the_ending": 1, "outer_planes_before_relaxing": "GaP, GaAs at 2.0 Å", "on_the_relaxed_bare_face": "each element's outermost atom lies at a depth of 0.0 Å for P, 0.5 Å for Ga and 2.1 Å for As", "hse06_gap_eV": 1.76, "r2scan_rvv10_gap_without_spin_orbit_coupling_eV": 1.45, "spin_orbit_coupling_included": true, "bare_ionisation_energy_eV": 5.4, "bare_electron_affinity_eV": 3.64}, "film": {"formula": "Pd5B2", "space_group": "C2/c", "lattice_lengths_A": [12.818, 4.963, 5.477], "face": "(100)", "cells_in_the_ending": 1, "outer_planes_before_relaxing": "Pd₂, Pd₂B₂ at 1.3 Å, Pd₂ at 2.7 Å", "on_the_relaxed_bare_face": "each element's outermost atom lies at a depth of 0.0 Å for Pd and 1.3 Å for B", "note": "The lattice lengths are the unstrained crystal's, and the bare levels the strained film's.", "bare_work_function_eV": 4.42}, "fit": "4 cells of Pd₅B₂(100) on 5 of Ga₂AsP(100), with [001] along [001], in 108.8 Å² and 232 atoms; the film is strained by +1.5% and −1.5% in the plane and +0.3% along its normal", "values": {"electron_barrier_eV": 1.14, "hole_barrier_eV": 0.62, "work_of_separation_J_per_m2": 1.85, "shortest_distance_across_A": 2.32, "interface_dipole_eV": -0.35}, "standard_errors": {}, "definitions": {"electron_barrier_eV": "The substrate's conduction edge less the Fermi level.", "hole_barrier_eV": "The Fermi level less the substrate's valence edge.", "work_of_separation_J_per_m2": "The energy to part the interface into two relaxed slabs, with the film still strained.", "shortest_distance_across_A": "The shortest distance between an atom of the substrate and one of the film.", "interface_dipole_eV": "How far joining raises the film's levels against the substrate's, from where a common vacuum level puts them."}, "search": ["the learned potential PET-MAD, with D3's dispersion, relaxed 96 placings of 6 pairs of endings, and has a work of separation of 1.87 J/m² for this one", "Ga₂AsP ends, before relaxing and in one cell of its face, in GaP, GaAs at 2.0 Å", "Pd₅B₂ ends, before relaxing and in one cell of its face, in Pd₂, Pd₂B₂ at 1.3 Å, Pd₂ at 2.7 Å", "Ga₂AsP's indices are on its ordered cell's axes, and its (100) is the (110) face of its parent zincblende"], "other_endings": ["in the same DFT with Ga₂AsP ending in GaAs, GaP at 2.0 Å, which ranks 0.13 J/m² behind: electron barrier 1.07 eV, hole barrier 0.69 eV, dipole −0.27 eV and work of separation 1.72 J/m², with a bare ionisation energy of 5.38 eV for Ga₂AsP and Pd–Ga nearest across (its joined cell's furthest atom, of Ga, moved 0.96 Å)", "in the same DFT with Pd₅B₂ ending in Pd₂, Pd₂B₂ at 1.4 Å, Pd₂ at 2.7 Å, which ranks 0.18 J/m² behind: electron barrier 1.17 eV, hole barrier 0.59 eV, dipole −0.60 eV and work of separation 1.74 J/m², with a bare work function of 4.21 eV for Pd₅B₂ and Pd–P nearest across (its joined cell's furthest atom, of Ga, moved 0.48 Å)"], "bonding": "shortest distance across 2.32 Å (Pd–P, the film's atom first); contacts within 1.17 times their covalent radii and 0.7 Å of both atoms' shortest: Pd–P 11.0 per nm² at 2.32–2.77 Å, Pd–Ga 9.2 per nm² at 2.36–2.80 Å", "structure": {"cell_A": [[0.0, 5.561, 0.0], [-19.561, 0.0, 0.0], [0.0, 0.0, 48.0]], "symbols": "Ga As Ga P Ga As Ga P Ga As Ga P Ga As Ga P Ga As Ga P Ga As Ga P Ga As Ga P Ga As Ga P Ga As Ga P Ga As Ga P Ga As Ga P Ga As Ga P Ga As Ga P Ga As Ga P Ga As Ga P Ga As Ga P Ga As Ga P Ga As Ga P Ga As Ga P Ga As Ga P Ga As Ga P Ga As Ga P Ga As Ga P Ga As Ga P Ga As Ga P Ga As Ga P Ga As Ga P Ga As Ga P Ga As Ga P Ga As Ga P Pd Pd B B Pd Pd Pd Pd B B Pd Pd Pd Pd Pd Pd B B Pd Pd Pd Pd B B Pd Pd Pd Pd Pd Pd B B Pd Pd Pd Pd B B Pd Pd Pd Pd Pd Pd B B Pd Pd Pd Pd B B Pd Pd Pd Pd Pd Pd B B Pd Pd Pd Pd B B Pd Pd Pd Pd Pd Pd B B Pd Pd Pd Pd B B Pd Pd Pd Pd Pd Pd B B Pd Pd Pd Pd B B Pd Pd Pd Pd Pd Pd B B Pd Pd Pd Pd B B Pd Pd Pd Pd", "substrate_atoms": 120, "positions_from_the_learned_potential_A": [[-13.69, 4.55, 7.36], [-15.65, 0.17, 6.62], [-15.64, 1.43, 8.74], [-13.69, 2.78, 8.89], [-13.69, 4.15, 10.84], [-15.65, 0.04, 10.78], [-15.65, 1.44, 12.77], [-13.69, 2.78, 12.77], [-13.69, 4.12, 14.72], [-15.65, 0.0, 14.72], [-15.65, 1.44, 16.68], [-13.69, 2.78, 16.68], [-13.69, 4.12, 18.64], [-15.65, 0.0, 18.64], [-15.65, 1.44, 20.59], [-13.69, 2.78, 20.59], [-13.69, 4.12, 22.55], [-15.65, 0.0, 22.55], [-15.65, 1.44, 24.51], [-13.7, 2.78, 24.47], [-13.74, 4.17, 26.37], [-15.7, 0.05, 26.5], [-15.96, 1.46, 28.5], [-13.91, 2.82, 28.26], [-9.78, 4.55, 7.36], [-11.74, 0.17, 6.62], [-11.73, 1.43, 8.74], [-9.78, 2.78, 8.89], [-9.78, 4.15, 10.84], [-11.73, 0.04, 10.78], [-11.74, 1.44, 12.77], [-9.78, 2.78, 12.77], [-9.78, 4.12, 14.72], [-11.74, 0.0, 14.72], [-11.74, 1.44, 16.68], [-9.78, 2.78, 16.68], [-9.78, 4.12, 18.64], [-11.74, 0.0, 18.64], [-11.74, 1.44, 20.59], [-9.78, 2.78, 20.59], [-9.78, 4.12, 22.55], [-11.74, 0.0, 22.55], [-11.73, 1.45, 24.54], [-9.76, 2.79, 24.57], [-9.83, 4.11, 26.59], [-11.76, 0.02, 26.52], [-11.98, 1.31, 28.59], [-10.27, 3.0, 28.67], [-5.87, 4.55, 7.36], [-7.82, 0.17, 6.62], [-7.82, 1.43, 8.74], [-5.86, 2.78, 8.89], [-5.86, 4.15, 10.84], [-7.82, 0.04, 10.78], [-7.82, 1.44, 12.77], [-5.87, 2.78, 12.77], [-5.87, 4.12, 14.72], [-7.82, 0.0, 14.72], [-7.82, 1.44, 16.68], [-5.87, 2.78, 16.68], [-5.87, 4.12, 18.64], [-7.82, 0.0, 18.64], [-7.82, 1.44, 20.59], [-5.87, 2.78, 20.59], [-5.87, 4.12, 22.55], [-7.82, 0.0, 22.55], [-7.82, 1.4, 24.57], [-5.88, 2.77, 24.54], [-5.84, 4.03, 26.58], [-7.78, 5.51, 26.58], [-7.28, 1.12, 28.68], [-5.82, 2.97, 28.74], [-1.96, 4.55, 7.36], [-3.91, 0.17, 6.62], [-3.91, 1.43, 8.74], [-1.95, 2.78, 8.89], [-1.95, 4.15, 10.84], [-3.91, 0.04, 10.78], [-3.91, 1.44, 12.77], [-1.96, 2.78, 12.77], [-1.96, 4.12, 14.72], [-3.91, 0.0, 14.72], [-3.91, 1.44, 16.68], [-1.96, 2.78, 16.68], [-1.96, 4.12, 18.64], [-3.91, 0.0, 18.64], [-3.91, 1.44, 20.59], [-1.96, 2.78, 20.59], [-1.96, 4.12, 22.55], [-3.91, 0.0, 22.55], [-3.94, 1.44, 24.49], [-1.97, 2.74, 24.44], [-2.0, 4.09, 26.33], [-3.92, 5.53, 26.41], [-3.11, 0.92, 28.47], [-1.97, 2.97, 28.43], [-17.61, 4.55, 7.36], [-19.56, 0.17, 6.62], [-19.55, 1.43, 8.74], [-17.6, 2.78, 8.89], [-17.6, 4.15, 10.84], [-19.56, 0.04, 10.78], [0.0, 1.44, 12.77], [-17.61, 2.78, 12.77], [-17.61, 4.12, 14.72], [0.0, 0.0, 14.72], [0.0, 1.44, 16.68], [-17.61, 2.78, 16.68], [-17.61, 4.12, 18.64], [0.0, 0.0, 18.64], [0.0, 1.44, 20.59], [-17.61, 2.78, 20.59], [-17.61, 4.12, 22.55], [0.0, 0.0, 22.55], [-0.0, 1.46, 24.44], [-17.61, 2.77, 24.44], [-17.6, 4.17, 26.32], [-0.05, 5.52, 26.31], [-0.09, 1.67, 27.94], [-17.74, 2.93, 28.29], [-11.86, 3.54, 41.38], [-10.79, 0.76, 41.38], [-12.6, 1.65, 40.92], [-10.06, 4.43, 40.92], [-13.35, 5.48, 40.1], [-9.31, 2.7, 40.1], [-11.74, 1.9, 38.93], [-10.92, 4.68, 38.93], [-12.31, 0.3, 37.65], [-10.35, 3.09, 37.64], [-13.31, 3.94, 37.54], [-9.34, 1.16, 37.54], [-10.98, 4.75, 36.26], [-11.68, 1.97, 36.26], [-9.31, 2.78, 35.15], [-13.37, 5.55, 35.18], [-10.34, 0.9, 34.8], [-12.33, 3.7, 34.82], [-11.1, 4.94, 33.56], [-11.58, 2.2, 33.55], [-9.17, 1.17, 32.74], [-13.58, 3.96, 32.78], [-9.76, 5.22, 31.35], [-12.77, 2.48, 31.56], [-10.93, 3.42, 31.01], [-11.69, 0.59, 31.11], [-13.38, 4.16, 30.07], [-9.28, 1.38, 30.01], [-16.75, 3.54, 41.38], [-15.68, 0.76, 41.38], [-17.49, 1.65, 40.92], [-14.95, 4.43, 40.92], [-18.24, 5.48, 40.1], [-14.2, 2.7, 40.1], [-16.63, 1.9, 38.93], [-15.81, 4.68, 38.93], [-17.2, 0.3, 37.65], [-15.24, 3.09, 37.64], [-18.21, 3.94, 37.54], [-14.23, 1.16, 37.54], [-15.87, 4.75, 36.26], [-16.57, 1.97, 36.26], [-14.19, 2.76, 35.18], [-18.27, 5.52, 35.23], [-15.24, 0.9, 34.77], [-17.24, 3.7, 34.81], [-16.08, 5.0, 33.52], [-16.44, 2.23, 33.55], [-14.01, 1.14, 32.77], [-18.61, 3.86, 32.82], [-14.72, 5.21, 31.42], [-17.66, 2.45, 31.56], [-15.79, 3.34, 31.1], [-16.55, 0.59, 30.96], [-18.28, 4.07, 30.2], [-14.05, 1.34, 30.12], [-2.08, 3.54, 41.38], [-1.01, 0.76, 41.38], [-2.82, 1.65, 40.92], [-0.28, 4.43, 40.92], [-3.57, 5.48, 40.1], [-19.09, 2.7, 40.1], [-1.96, 1.9, 38.93], [-1.14, 4.68, 38.93], [-2.53, 0.3, 37.65], [-0.57, 3.09, 37.64], [-3.53, 3.94, 37.54], [-19.12, 1.16, 37.54], [-1.2, 4.75, 36.26], [-1.9, 1.97, 36.26], [-19.08, 2.73, 35.22], [-3.58, 5.52, 35.2], [-0.57, 0.9, 34.77], [-2.54, 3.69, 34.76], [-1.43, 5.04, 33.48], [-1.71, 2.26, 33.46], [-18.82, 1.06, 32.84], [-3.81, 3.85, 32.6], [-0.15, 5.21, 31.47], [-2.96, 2.28, 31.55], [-1.34, 3.34, 30.78], [-2.05, 0.49, 30.88], [-3.87, 4.22, 29.78], [-19.03, 1.3, 30.24], [-6.97, 3.54, 41.38], [-5.9, 0.76, 41.38], [-7.71, 1.65, 40.92], [-5.17, 4.43, 40.92], [-8.46, 5.48, 40.1], [-4.42, 2.7, 40.1], [-6.85, 1.9, 38.93], [-6.03, 4.68, 38.93], [-7.42, 0.3, 37.65], [-5.46, 3.09, 37.64], [-8.42, 3.94, 37.54], [-4.45, 1.16, 37.54], [-6.09, 4.75, 36.26], [-6.79, 1.97, 36.26], [-4.4, 2.77, 35.13], [-8.46, 5.55, 35.14], [-5.45, 0.9, 34.8], [-7.42, 3.66, 34.81], [-6.19, 4.91, 33.56], [-6.68, 2.14, 33.54], [-4.16, 1.05, 32.8], [-8.65, 3.96, 32.7], [-4.98, 5.23, 31.4], [-8.01, 2.42, 31.44], [-6.19, 3.44, 31.07], [-6.98, 0.51, 31.17], [-8.54, 4.12, 29.88], [-4.6, 1.46, 30.21]], "relaxed_positions_A": [[-13.69, 4.55, 7.36], [-15.65, 0.17, 6.62], [-15.64, 1.43, 8.74], [-13.69, 2.78, 8.89], [-13.69, 4.15, 10.84], [-15.65, 0.04, 10.78], [-15.65, 1.44, 12.77], [-13.69, 2.78, 12.77], [-13.69, 4.12, 14.72], [-15.65, 0.0, 14.72], [-15.65, 1.44, 16.68], [-13.69, 2.78, 16.68], [-13.69, 4.12, 18.64], [-15.65, 0.0, 18.64], [-15.65, 1.44, 20.59], [-13.69, 2.78, 20.59], [-13.69, 4.12, 22.55], [-15.65, 0.0, 22.55], [-15.65, 1.43, 24.52], [-13.7, 2.77, 24.48], [-13.72, 4.17, 26.37], [-15.7, 0.03, 26.52], [-15.97, 1.44, 28.52], [-13.94, 2.82, 28.27], [-9.78, 4.55, 7.36], [-11.74, 0.17, 6.62], [-11.73, 1.43, 8.74], [-9.78, 2.78, 8.89], [-9.78, 4.15, 10.84], [-11.73, 0.04, 10.78], [-11.74, 1.44, 12.77], [-9.78, 2.78, 12.77], [-9.78, 4.12, 14.72], [-11.74, 0.0, 14.72], [-11.74, 1.44, 16.68], [-9.78, 2.78, 16.68], [-9.78, 4.12, 18.64], [-11.74, 0.0, 18.64], [-11.74, 1.44, 20.59], [-9.78, 2.78, 20.59], [-9.78, 4.12, 22.55], [-11.74, 0.0, 22.55], [-11.73, 1.44, 24.55], [-9.77, 2.78, 24.55], [-9.81, 4.1, 26.56], [-11.75, 0.02, 26.54], [-11.97, 1.36, 28.6], [-10.25, 3.01, 28.64], [-5.87, 4.55, 7.36], [-7.82, 0.17, 6.62], [-7.82, 1.43, 8.74], [-5.86, 2.78, 8.89], [-5.86, 4.15, 10.84], [-7.82, 0.04, 10.78], [-7.82, 1.44, 12.77], [-5.87, 2.78, 12.77], [-5.87, 4.12, 14.72], [-7.82, 0.0, 14.72], [-7.82, 1.44, 16.68], [-5.87, 2.78, 16.68], [-5.87, 4.12, 18.64], [-7.82, 0.0, 18.64], [-7.82, 1.44, 20.59], [-5.87, 2.78, 20.59], [-5.87, 4.12, 22.55], [-7.82, 0.0, 22.55], [-7.82, 1.4, 24.56], [-5.88, 2.77, 24.53], [-5.84, 4.0, 26.57], [-7.78, 5.49, 26.56], [-7.41, 1.17, 28.64], [-5.81, 2.89, 28.71], [-1.96, 4.55, 7.36], [-3.91, 0.17, 6.62], [-3.91, 1.43, 8.74], [-1.95, 2.78, 8.89], [-1.95, 4.15, 10.84], [-3.91, 0.04, 10.78], [-3.91, 1.44, 12.77], [-1.96, 2.78, 12.77], [-1.96, 4.12, 14.72], [-3.91, 0.0, 14.72], [-3.91, 1.44, 16.68], [-1.96, 2.78, 16.68], [-1.96, 4.12, 18.64], [-3.91, 0.0, 18.64], [-3.91, 1.44, 20.59], [-1.96, 2.78, 20.59], [-1.96, 4.12, 22.55], [-3.91, 0.0, 22.55], [-3.94, 1.44, 24.48], [-1.96, 2.73, 24.44], [-2.01, 4.09, 26.33], [-3.93, 5.51, 26.38], [-3.25, 0.95, 28.44], [-2.04, 2.95, 28.41], [-17.61, 4.55, 7.36], [-19.56, 0.17, 6.62], [-19.55, 1.43, 8.74], [-17.6, 2.78, 8.89], [-17.6, 4.15, 10.84], [-19.56, 0.04, 10.78], [0.0, 1.44, 12.77], [-17.61, 2.78, 12.77], [-17.61, 4.12, 14.72], [0.0, 0.0, 14.72], [0.0, 1.44, 16.68], [-17.61, 2.78, 16.68], [-17.61, 4.12, 18.64], [0.0, 0.0, 18.64], [0.0, 1.44, 20.59], [-17.61, 2.78, 20.59], [-17.61, 4.12, 22.55], [0.0, 0.0, 22.55], [-0.0, 1.45, 24.45], [-17.61, 2.77, 24.46], [-17.61, 4.16, 26.35], [-0.06, 5.52, 26.35], [-0.14, 1.71, 27.94], [-17.74, 2.91, 28.33], [-11.84, 3.55, 41.41], [-10.78, 0.77, 41.41], [-12.58, 1.67, 40.95], [-10.04, 4.45, 40.95], [-13.33, 5.49, 40.13], [-9.29, 2.71, 40.13], [-11.72, 1.91, 38.96], [-10.9, 4.69, 38.96], [-12.29, 0.32, 37.68], [-10.33, 3.1, 37.67], [-13.3, 3.96, 37.57], [-9.33, 1.18, 37.57], [-10.97, 4.77, 36.29], [-11.66, 1.99, 36.29], [-9.27, 2.79, 35.19], [-13.35, 5.57, 35.2], [-10.31, 0.92, 34.82], [-12.32, 3.71, 34.82], [-11.07, 4.95, 33.58], [-11.55, 2.21, 33.57], [-9.13, 1.16, 32.78], [-13.56, 3.94, 32.78], [-9.79, 5.22, 31.44], [-12.77, 2.43, 31.59], [-10.99, 3.41, 31.06], [-11.7, 0.56, 31.14], [-13.41, 4.23, 30.06], [-9.32, 1.41, 30.07], [-16.73, 3.55, 41.41], [-15.67, 0.77, 41.41], [-17.47, 1.67, 40.95], [-14.93, 4.45, 40.95], [-18.22, 5.49, 40.13], [-14.18, 2.71, 40.13], [-16.61, 1.91, 38.96], [-15.79, 4.69, 38.96], [-17.18, 0.32, 37.68], [-15.22, 3.1, 37.67], [-18.19, 3.96, 37.57], [-14.22, 1.18, 37.57], [-15.86, 4.77, 36.29], [-16.55, 1.99, 36.29], [-14.17, 2.78, 35.21], [-18.26, 5.54, 35.23], [-15.22, 0.92, 34.8], [-17.24, 3.72, 34.8], [-16.05, 5.0, 33.54], [-16.43, 2.26, 33.56], [-14.0, 1.14, 32.8], [-18.61, 3.84, 32.83], [-14.72, 5.2, 31.46], [-17.64, 2.47, 31.58], [-15.79, 3.35, 31.1], [-16.53, 0.59, 31.0], [-18.28, 4.14, 30.21], [-14.03, 1.38, 30.15], [-2.06, 3.55, 41.41], [-1.0, 0.77, 41.41], [-2.8, 1.67, 40.95], [-0.26, 4.45, 40.95], [-3.55, 5.49, 40.13], [-19.07, 2.71, 40.13], [-1.94, 1.91, 38.96], [-1.12, 4.69, 38.96], [-2.51, 0.32, 37.68], [-0.55, 3.1, 37.67], [-3.52, 3.96, 37.57], [-19.11, 1.18, 37.57], [-1.18, 4.77, 36.29], [-1.88, 1.99, 36.29], [-19.05, 2.75, 35.26], [-3.58, 5.53, 35.26], [-0.54, 0.93, 34.77], [-2.54, 3.72, 34.77], [-1.44, 5.08, 33.5], [-1.68, 2.31, 33.49], [-18.81, 1.05, 32.83], [-3.83, 3.84, 32.64], [-0.12, 5.2, 31.51], [-2.9, 2.29, 31.61], [-1.36, 3.39, 30.77], [-1.98, 0.54, 30.9], [-3.87, 4.37, 29.86], [-18.99, 1.35, 30.24], [-6.95, 3.55, 41.41], [-5.89, 0.77, 41.41], [-7.69, 1.67, 40.95], [-5.15, 4.45, 40.95], [-8.44, 5.49, 40.13], [-4.4, 2.71, 40.13], [-6.83, 1.91, 38.96], [-6.01, 4.69, 38.96], [-7.4, 0.32, 37.68], [-5.44, 3.1, 37.67], [-8.41, 3.96, 37.57], [-4.44, 1.18, 37.57], [-6.08, 4.77, 36.29], [-6.77, 1.99, 36.29], [-4.38, 2.79, 35.18], [-8.45, 5.56, 35.18], [-5.41, 0.92, 34.8], [-7.4, 3.68, 34.81], [-6.19, 4.95, 33.56], [-6.63, 2.18, 33.54], [-4.11, 1.03, 32.87], [-8.64, 3.94, 32.73], [-4.97, 5.27, 31.46], [-7.99, 2.42, 31.46], [-6.24, 3.48, 31.03], [-6.96, 0.54, 31.14], [-8.64, 4.21, 29.94], [-4.55, 1.57, 30.32]], "largest_force_eV_per_A": 0.038}, "run_times": ["structure search with the learned potential PET-MAD and D3 (232 atoms): 1,016 s on 16 vCPUs (AMD EPYC).", "r²SCAN+rVV10 potentials and edges of a bulk crystal in our DFT code (4 atoms): 7 s on 16 vCPUs (Intel Xeon).", "HSE06 band edges of a bulk crystal in our DFT code (4 atoms): 6 s on 16 vCPUs (AMD EPYC).", "r²SCAN+rVV10 relaxation of a slab in our DFT code, 7 runs (112 to 232 atoms): 142 to 2,726 s each on 16 vCPUs (AMD EPYC).", "r²SCAN+rVV10 single point of a slab in our DFT code, 3 runs (232 atoms): 435 to 628 s each on 60 vCPUs (AMD EPYC, Intel Xeon).", "r²SCAN+rVV10 single point of a slab in our DFT code, 4 runs (112 to 120 atoms): 148 to 267 s each on 16 vCPUs (AMD EPYC, Intel Xeon)."]}